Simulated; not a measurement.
{"formula": "K2TiAt6", "space_group": "Fm-3m", "property": "electric field gradients and quadrupole couplings", "method": {"name": "r²SCAN+rVV10", "program": "dft", "known_error": "In our tests on 74 crystals, 83 quadrupole couplings of various elements lay typically 10% from the measured ones, and within 25% four times in five, though small ones can be far off."}, "notes": ["The gradients are for atoms at rest. Vzz is the tensor's principal value of largest size.", "Spin–orbit coupling is left out, which can move the gradients at and beside At. In our tests it moved some heavy elements' by next to nothing, and Bi's in Bi₂Se₃ by over half.", "We haven't compared a gradient at At with measurement, so the known error doesn't cover it.", "The remaining notes are on the crystal's structure and ground state.", "Nearly all the compounds of At from which the hull is built are copies of like elements' compounds, so a missing competing phase is likelier than usual.", "Spin–orbit coupling, left out unless a result names it, is strong in At. In our r²SCAN tests it raised four astatides' formation energies by 0.2 eV per At atom, lowered KAtF₄'s by as much, and narrowed the astatides' gaps by up to 0.9 eV.", "The ground state's two gaps alone don't show whether spin–orbit coupling has inverted the bands.", "With spin–orbit coupling a gap in r²SCAN+rVV10 is usually too narrow, unless the bands are inverted, so it needn't be nearer the real one than the gap without."], "caution": "The crystal's structure or ground state is in some doubt; see the notes after the results.", "structure": {"cell": {"a": 11.522}, "sites": [["K", "8c", 0.25, 0.25, 0.25], ["Ti", "4a", 0, 0, 0], ["At", "24e", 0.2472, 0, 0]], "relaxed_in": "r²SCAN+rVV10", "starting_structure": "a guess, made by putting other elements into another crystal's structure, with its cell estimated from like compounds, by learned potentials and a fit to DFT's volumes"}, "values": {"sites": {"K": {"Vzz_1e21_V_per_m2": 0.0}, "Ti": {"Vzz_1e21_V_per_m2": 0.0}, "At": {"Vzz_1e21_V_per_m2": 62.3, "asymmetry": 0.0, "Vzz_axis": "along ⟨100⟩ (towards a neighbouring Ti)"}}}, "ground_state": {"method": "r²SCAN+rVV10", "program": "dft", "energy_above_hull_meV_per_atom": 31, "magnetic_order": "none"}, "notes_on_the_results": {"notes": ["Among the atoms of At, Vzz lies along 3 different directions.", "By Löwdin's projections, At's p orbital along the axis of Vzz holds 1.64 electrons, and the two across it 1.87 each on average. These counts move charge from anions to cations, so they compare only between sites with like neighbours, and to about 0.03 electron. In our tests such counts followed large changes of a gradient, but not always those of about 10%.", "The remaining notes are on the crystal's structure and ground state.", "At its size, the gap in r²SCAN+rVV10 is typically 20 to 40% too narrow, by our tests, and can be under half the real one."]}, "run_times": {"this_property": ["r²SCAN+rVV10 single point with electric field gradients (9 atoms, 5×5×5 k-mesh): 27 s on 4 vCPUs (Intel Xeon).", "r²SCAN+rVV10 single point (9 atoms, 5×5×5 k-mesh): 34 s on 4 vCPUs (Intel Xeon).", "Together these used 4.1 vCPU-minutes."]}}